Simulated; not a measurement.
{"material": "Pmmn Ag₃Sn(100) on P6₃mc AlN(10-10)", "family": "metals on semiconductors and insulators", "design": {"substrate": "AlN", "film": "Ag3Sn", "fit": 1}, "method": "One abrupt interface between two stoichiometric slabs in vacuum, at 0 K, with the film strained to the substrate. Indices are on the axes of each space group's standard setting. Each crystal was relaxed beforehand in r²SCAN+rVV10 in VASP. The learned potential PET-MAD ranked its faces and endings, and with D3 chose the arrangement, and but for magnetic metals and some other magnets set the film's thinning and inner displacements and each slab's far face, which DFT holds as they are. r²SCAN+rVV10 in our DFT code (PAW, 480 eV, dipole correction) relaxed up to 6 Å on each side of the interface, and the same atoms of each slab alone, for up to three pairs of endings. The values are those of the pair with the highest work of separation less the cost of its two cuts, which is the potential's less what the bare slabs gain in DFT. Band edges are those of the unstrained bulk crystals in HSE06, plus any spin–orbit shift from r²SCAN in VASP, lined up by the atoms' potentials in each slab's middle, and followed to the interface along any field there.", "check_against_measurements": {"summary": "The barriers were compared with published measurements on 249 pairs, whatever face was measured and with a pair's two barriers related by its measured gap, and were 0.45 eV off for electrons and 0.53 for holes (root mean square), with the largest misses on wide gaps. Their differences between two substrates under one metal beat predicting none, though for electrons only narrowly without the gaps of over 5 eV, but those between two metals on one substrate didn't: they were 0.44 eV off against 0.38, though 70% of those measured at 0.2 eV or more had the right sign. The works were compared with those of 62 pairs, mostly from liquid drops on ceramics or glass and then raised by 28% (the median by which the solid metals' calculated surface energies exceed their liquids' measured surface tensions), and were 0.76 J/m² too high on average, most of all on nitrides, SiC and diamond, and their differences were worse than predicting none (1.04 against 0.54 J/m²). The dipole is unchecked. Where two metals' barriers were calculated to differ by 0.65 eV or more, the measured difference was typically a third of that, so a ranking of metals is the calculation's, and may not hold in real contacts. The 25 electron barriers that were calculated at 0.6 eV or less, with 1.5 eV or more for holes, were 0.5 eV too low on average. About a fifth of the library was added after this comparison: most of its magnets, ordered alloys and semimetals, every crystal of over 24 atoms, and those with Pr, Nd or a noble gas. Eleven electron barriers with those metals, seven of them Cr's, were then 0.77 eV off, or 0.43 without Cr on BN, which was 2.2 eV too low. Three more were stopped unfinished.", "properties": {"electron barrier": {"bar": "missed, with an error in a change of substrate of 0.63 eV, against a bar of 0.40 and 1.31 for predicting no change", "least_change_taken_as_resolved": "0.65 eV"}, "hole barrier": {"bar": "missed, with an error in a change of substrate of 0.80 eV, against a bar of 0.40 and 1.71 for predicting no change", "least_change_taken_as_resolved": "0.8 eV"}}, "failed": {"a barrier's change between two metals on one substrate": "an error of 0.44 eV, against a bar of 0.40 and 0.38 for predicting no change", "work of separation": "an error in a change of 1.04 J/m², against a bar of 0.45 and 0.54 for predicting no change"}}, "warnings": ["Nothing tests how far the two crystals would react in time, or whether this interface could be grown. Other faces, endings or oxygen contents can give very different values."], "caution": "Some of these results are doubtful; see the notes after them.", "substrate": {"formula": "AlN", "space_group": "P6_3mc", "lattice_lengths_A": [3.102, 3.102, 4.972], "face": "(10-10)", "cells_in_the_ending": 1, "outer_planes_before_relaxing": "AlN, AlN at 0.9 Å, AlN at 2.7 Å", "on_the_relaxed_bare_face": "each element's outermost atom lies at a depth of 0.0 Å for N and 0.2 Å for Al", "hse06_gap_eV": 5.64, "r2scan_rvv10_gap_without_spin_orbit_coupling_eV": 4.88, "spin_orbit_coupling_included": false, "bare_ionisation_energy_eV": 6.85, "bare_electron_affinity_eV": 1.21}, "film": {"formula": "Ag3Sn", "space_group": "Pmmn", "lattice_lengths_A": [4.764, 6.022, 5.165], "face": "(100)", "cells_in_the_ending": 1, "outer_planes_before_relaxing": "Ag₃Sn, Ag₃Sn at 2.4 Å", "on_the_relaxed_bare_face": "each element's outermost atom lies at a depth of 0.0 Å for Sn and 0.1 Å for Ag", "note": "The lattice lengths are the unstrained crystal's, and the bare levels the strained film's.", "bare_work_function_eV": 4.52}, "fit": "1 cell of Ag₃Sn(100) on 2 of AlN(10-10), with [001] along [0001], in 30.8 Å² and 76 atoms; the film is strained by +3.0% and −3.7% in the plane and +0.7% along its normal", "values": {"electron_barrier_eV": 2.99, "hole_barrier_eV": 2.65, "work_of_separation_J_per_m2": 1.58, "shortest_distance_across_A": 2.21, "interface_dipole_eV": 0.32}, "standard_errors": {}, "definitions": {"electron_barrier_eV": "The substrate's conduction edge less the Fermi level.", "hole_barrier_eV": "The Fermi level less the substrate's valence edge.", "work_of_separation_J_per_m2": "The energy to part the interface into two relaxed slabs, with the film still strained.", "shortest_distance_across_A": "The shortest distance between an atom of the substrate and one of the film.", "interface_dipole_eV": "How far joining raises the film's levels against the substrate's, from where a common vacuum level puts them."}, "search": ["the learned potential PET-MAD, with D3's dispersion, relaxed 32 placings, and has a work of separation of 1.75 J/m² for this one", "AlN ends, before relaxing and in one cell of its face, in AlN, AlN at 0.9 Å, AlN at 2.7 Å", "Ag₃Sn ends, before relaxing and in one cell of its face, in Ag₃Sn, Ag₃Sn at 2.4 Å"], "other_endings": [], "bonding": "shortest distance across 2.21 Å (Sn–N, the film's atom first); contacts within 1.17 times their covalent radii and 0.7 Å of both atoms' shortest: Sn–N 3.2 per nm² at 2.21 Å, Ag–N 3.2 per nm² at 2.31 Å, Ag–Al 13.0 per nm² at 2.91–2.92 Å", "structure": {"cell_A": [[0.0, 4.972, 0.0], [-6.203, 0.0, 0.0], [0.0, 0.0, 43.2]], "symbols": "Al N Al N Al N Al N Al N Al N Al N Al N Al N Al N Al N Al N Al N Al N Al N Al N Al N Al N Al N Al N Al N Al N Al N Al N Al N Al N Al N Al N Ag Ag Ag Sn Ag Ag Ag Sn Ag Ag Ag Sn Ag Ag Ag Sn Ag Ag Ag Sn", "substrate_atoms": 56, "positions_from_the_learned_potential_A": [[-0.0, 4.84, 7.25], [-0.0, 3.09, 7.05], [-1.55, 2.5, 7.82], [-1.55, 0.6, 7.88], [-1.55, 4.95, 9.73], [-1.55, 3.06, 9.69], [-3.1, 2.49, 10.57], [-3.1, 0.59, 10.58], [-0.0, 4.96, 12.37], [-0.0, 3.07, 12.37], [-1.55, 2.48, 13.27], [-1.55, 0.58, 13.27], [-1.55, 4.96, 15.06], [-1.55, 3.07, 15.06], [-3.1, 2.48, 15.95], [-3.1, 0.58, 15.95], [-0.0, 4.96, 17.74], [-0.0, 3.07, 17.74], [-1.55, 2.48, 18.64], [-1.55, 0.58, 18.64], [-1.55, 4.96, 20.42], [-1.55, 3.07, 20.44], [-3.1, 2.47, 21.31], [-3.1, 0.58, 21.32], [-6.18, 4.97, 23.11], [-6.2, 3.08, 23.13], [-1.55, 2.46, 23.96], [-1.55, 0.6, 23.95], [-3.1, 4.84, 7.25], [-3.1, 3.09, 7.05], [-4.65, 2.5, 7.82], [-4.65, 0.6, 7.88], [-4.65, 4.95, 9.73], [-4.65, 3.06, 9.69], [-0.0, 2.49, 10.57], [-0.0, 0.59, 10.58], [-3.1, 4.96, 12.37], [-3.1, 3.07, 12.37], [-4.65, 2.48, 13.27], [-4.65, 0.58, 13.27], [-4.65, 4.96, 15.06], [-4.65, 3.07, 15.06], [-6.2, 2.48, 15.95], [-6.2, 0.58, 15.95], [-3.1, 4.96, 17.74], [-3.1, 3.07, 17.74], [-4.65, 2.48, 18.64], [-4.65, 0.58, 18.64], [-4.65, 4.97, 20.42], [-4.65, 3.07, 20.44], [-6.2, 2.47, 21.3], [-0.0, 0.58, 21.32], [-3.12, 4.97, 23.11], [-3.1, 3.08, 23.13], [-4.65, 2.44, 23.96], [-4.65, 0.61, 23.92], [-4.65, 0.14, 35.87], [-3.07, 2.61, 35.88], [-0.03, 2.61, 35.88], [-1.55, 0.15, 36.15], [-1.54, 3.36, 33.51], [-3.04, 0.85, 33.53], [-0.05, 0.85, 33.53], [-4.65, 3.3, 33.52], [-4.64, 0.11, 31.11], [-3.1, 2.58, 31.11], [-6.19, 2.57, 31.11], [-1.54, 0.13, 31.11], [-1.55, 3.31, 28.83], [-3.1, 0.84, 28.63], [-6.2, 0.84, 28.64], [-4.65, 3.33, 28.73], [-4.65, 0.22, 26.18], [-3.09, 2.76, 26.41], [-0.01, 2.76, 26.41], [-1.55, 0.21, 26.1]], "relaxed_positions_A": [[-0.0, 4.84, 7.25], [-0.0, 3.09, 7.05], [-1.55, 2.5, 7.82], [-1.55, 0.6, 7.88], [-1.55, 4.95, 9.73], [-1.55, 3.06, 9.69], [-3.1, 2.49, 10.57], [-3.1, 0.59, 10.58], [0.0, 4.96, 12.37], [0.0, 3.07, 12.37], [-1.55, 2.48, 13.27], [-1.55, 0.58, 13.27], [-1.55, 4.96, 15.06], [-1.55, 3.07, 15.06], [-3.1, 2.48, 15.95], [-3.1, 0.58, 15.95], [0.0, 4.96, 17.74], [0.0, 3.07, 17.74], [-1.55, 2.48, 18.64], [-1.55, 0.58, 18.64], [-1.55, 4.96, 20.43], [-1.55, 3.07, 20.44], [-3.1, 2.47, 21.33], [-3.1, 0.58, 21.32], [-6.19, 4.98, 23.13], [-6.2, 3.09, 23.13], [-1.55, 2.47, 23.98], [-1.55, 0.61, 23.95], [-3.1, 4.84, 7.25], [-3.1, 3.09, 7.05], [-4.65, 2.5, 7.82], [-4.65, 0.6, 7.88], [-4.65, 4.95, 9.73], [-4.65, 3.06, 9.69], [-0.0, 2.49, 10.57], [-0.0, 0.59, 10.58], [-3.1, 4.96, 12.37], [-3.1, 3.07, 12.37], [-4.65, 2.48, 13.27], [-4.65, 0.58, 13.27], [-4.65, 4.96, 15.06], [-4.65, 3.07, 15.06], [-6.2, 2.48, 15.95], [-6.2, 0.58, 15.95], [-3.1, 4.96, 17.74], [-3.1, 3.07, 17.74], [-4.65, 2.48, 18.64], [-4.65, 0.58, 18.64], [-4.65, 4.97, 20.43], [-4.65, 3.07, 20.44], [-6.2, 2.47, 21.33], [-0.0, 0.58, 21.32], [-3.12, 4.98, 23.13], [-3.1, 3.09, 23.13], [-4.65, 2.45, 24.01], [-4.65, 0.62, 23.92], [-4.65, 0.09, 35.96], [-3.07, 2.55, 35.97], [-0.03, 2.55, 35.97], [-1.55, 0.1, 36.24], [-1.55, 3.31, 33.61], [-3.04, 0.79, 33.63], [-0.06, 0.79, 33.62], [-4.65, 3.24, 33.61], [-4.65, 0.05, 31.2], [-3.11, 2.52, 31.2], [-6.2, 2.51, 31.2], [-1.55, 0.07, 31.2], [-1.55, 3.28, 28.91], [-3.1, 0.81, 28.69], [-6.2, 0.81, 28.69], [-4.65, 3.3, 28.79], [-4.65, 0.25, 26.2], [-3.07, 2.76, 26.45], [-0.03, 2.76, 26.45], [-1.55, 0.24, 26.12]], "largest_force_eV_per_A": 0.043}, "notes_on_the_results": {"known_limit": "Against measurements of liquid metals on crystals with a gap, this method's works of separation did worse than predicting no change. They are those of ideal, clean faces, and can be many times the measured ones, above all on diamond, SiC and nitrides. "}, "run_times": ["structure search with the learned potential PET-MAD and D3 (76 atoms): 177 s on 16 vCPUs (AMD EPYC).", "r²SCAN+rVV10 potentials and edges of a bulk crystal in our DFT code (4 atoms): 4 s on 16 vCPUs (AMD EPYC).", "HSE06 band edges of a bulk crystal in our DFT code (4 atoms): 8 s on 16 vCPUs (Intel Xeon).", "r²SCAN+rVV10 relaxation of a slab in our DFT code, 3 runs (20 to 76 atoms): 36 to 224 s each on 16 vCPUs (AMD EPYC, Intel Xeon).", "r²SCAN+rVV10 single point of a slab in our DFT code, 3 runs (20 to 76 atoms): 29 to 147 s each on 16 vCPUs (AMD EPYC, Intel Xeon)."]}